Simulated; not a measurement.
{"formula": "LaNiAgSi2", "space_group": "P4/nmm", "property": "orbital make-up of the electronic states", "method": {"name": "r²SCAN, with Löwdin's projections of the states", "program": "our DFT code", "known_error": "In our tests on 61 crystals, our DFT code and VASP agreed within 0.05 eV on a centre and 1 point on a share nine times in ten, but another choice of orbitals often changes a share by 10 to 60% of itself, and typically moves a centre by 0.1 eV, or by 0.3 for an early metal's d and 0.7 for a metal's p."}, "notes": ["Our DFT code projects the states on free atoms' orbitals, made orthogonal by Löwdin's method, and our own script averages over energy, so counts and shares are approximate.", "A shell's centre is the mean energy of the middle 80% of its filled states, over all its element's atoms, and its marks are the means around their 10% and 90% points. Its count includes its share of the bonds, so a formally empty shell has one too.", "Energies are from the Fermi level, and states are counted down to −12 eV, or −17 for La 5d and Si 3p. A shell may have gaps between its marks, so its centre is a mean and needn't be a level. Weight in a distant band can pull a mark far out, and the centre too.", "Densities of states are of both spins, and are converged to about 5%, except beside narrow peaks and in dips. Those at the Fermi level are averaged over about 0.1 eV, so beside a steep edge they take in its tail.", "The rest of the states lies in shells that aren't named, such as most elements' outer s, or in no orbital, as between the atoms. Most metals' empty p shells aren't projected on, so their neighbours' counts and shares take in part of that weight.", "The d shell of La is wide enough to take in part of the neighbours' states, so its weight in the filled states and at the Fermi level can be too high.", "The f shell of La is empty in the free atom, so its count is mixed in from other states, and its weight in the filled states and at the Fermi level depends much on the projection."], "values": {"filled_shells": {"La 5d": {"electrons_per_atom": 2.4, "centre_eV": -2.77, "lower_mark_eV": -7.9, "upper_mark_eV": -0.5}, "La 4f": {"electrons_per_atom": 0.2, "centre_eV": -1.97, "lower_mark_eV": -5.7, "upper_mark_eV": -0.3}, "Ni 3d": {"electrons_per_atom": 8.8, "centre_eV": -2.4, "lower_mark_eV": -3.7, "upper_mark_eV": -1.2}, "Ag 4d": {"electrons_per_atom": 9.7, "centre_eV": -5.24, "lower_mark_eV": -6.2, "upper_mark_eV": -3.9}, "Si 3p": {"electrons_per_atom": 3.0, "centre_eV": -3.01, "lower_mark_eV": -7.1, "upper_mark_eV": -0.7}}, "states_at_the_fermi_level_per_eV_per_atom": 0.32, "mean_states_per_eV_per_atom_in_ranges_from_the_fermi_level": {"−1.5 to 0 eV": 0.65, "−0.3 to 0 eV": 0.36, "0 to 0.3 eV": 0.33, "0 to 1.5 eV": 0.31}, "shares_at_the_fermi_level_percent": {"Si 3p": 36, "La 5d": 26, "Ni 3d": 18, "Ag 4d": 5, "La 4f": 4, "the rest": 11}, "states_at_the_fermi_level_per_eV_per_atom_of_its_element": {"La 5d": 0.42, "La 4f": 0.067, "Ni 3d": 0.29, "Ag 4d": 0.072, "Si 3p": 0.28}}, "structure": {"origin_choice": 2, "cell": {"a": 4.202, "c": 10.065}, "sites": [["La", "2c", 0.25, 0.25, 0.266], ["Ni", "2c", 0.25, 0.25, 0.6084], ["Ag", "2a", 0.75, 0.25, 0], ["Si", "2b", 0.75, 0.25, 0.5], ["Si", "2c", 0.25, 0.25, 0.8403]], "relaxed_in": "r²SCAN", "starting_structure": "a guess, made by putting other elements into a known structure and scaling its cell"}, "ground_state": {"method": "r²SCAN", "program": "our DFT code", "energy_above_hull_meV_per_atom": 17, "magnetic_order": "none"}, "notes_on_the_results": {"notes": ["Within 1.5 eV of the Fermi level the density of states, per eV and atom and averaged over about 0.1 eV, is highest (1.02) at −1.30 eV. Within 1.5 eV of the Fermi level it is lowest (0.23) at +1.15 eV."]}, "run_times": {"this_property": ["Our DFT code, r²SCAN single point with density of states (10 atoms, 324 k-points, 1,792-point k-mesh for the density of states): 16 s on 16 vCPUs (AMD EPYC)."]}}